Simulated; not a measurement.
{"formula": "EuZnAsH", "space_group": "P3m1", "property": "effective masses", "method": {"name": "r²SCAN without spin–orbit coupling or phonons, as the bare bands' conductivity masses, averaged over each edge's carriers at 300 K", "program": "The DFT code and BoltzTraP2 26.3.1", "known_error": "We have no test on magnets, whose masses depend strongly on the functional."}, "notes": ["A carrier's mass is the harmonic mean over directions.", "The distance to the next band is the least at one k-point, among the states within 0.1 eV of the edge.", "A density-of-states mass is that of one band with both spins which would hold as many carriers.", "Spin–orbit coupling on its heavy atoms can change the masses markedly.", "The moments are held in their order, which a real crystal may have lost at 300 K. Another order, even of nearly the same energy, can halve or double a heavy mass.", "r²SCAN puts europium's filled 4f states too high, so the holes here may be theirs where a real crystal's aren't.", "The remaining notes are on the crystal's structure and ground state.", "r²SCAN can make the volume of a compound of divalent Eu 5% too small.", "r²SCAN puts europium's filled 4f states too high, so the real gap may be much wider than r²SCAN's.", "r²SCAN can choose the wrong magnetic order, or give one to a crystal that really has none."], "caution": "Some of these results are doubtful; see the notes after them.", "values": {"electron_mass_mₑ": 0.32, "electron_masses_by_direction_mₑ": {"in the ab plane": 0.23, "along c": 1.8}, "electron_density_of_states_mass_mₑ": 0.39, "effective_density_of_conduction_states_at_300_K_per_cm3": 6e+18, "conduction_bottom_at": "Γ", "distance_to_the_next_conduction_band_of_its_spin_eV": 1.82, "distance_to_the_conduction_bottom_of_the_other_spin_eV": 0.03, "hole_mass_mₑ": 0.93, "hole_masses_by_direction_mₑ": {"in the ab plane": 0.74, "along c": 1.9}, "hole_density_of_states_mass_mₑ": 0.52, "effective_density_of_valence_states_at_300_K_per_cm3": 9.5e+18, "valence_top_at": "A", "distance_to_the_next_valence_band_of_its_spin_eV": 0.24, "distance_to_the_valence_top_of_the_other_spin_eV": 1.5}, "structure": {"cell": {"a": 4.176, "c": 4.646}, "sites": [["Eu", "1a", 0, 0, 0], ["Zn", "1b", "1/3", "2/3", 0.4467], ["As", "1c", "2/3", "1/3", 0.5559], ["H", "1b", "1/3", "2/3", 0.0747]], "relaxed_in": "r²SCAN", "starting_structure": "a guess, made by putting other elements into another crystal's structure, and relaxing or resizing it with learned potentials"}, "ground_state": {"method": "r²SCAN", "program": "dft", "energy_above_hull_meV_per_atom": 0, "magnetic_order": "ferromagnetic"}, "notes_on_the_results": {"notes": ["The gap of these bands, 0.18 eV, is well under HSE06's, 1.04, so a light band's mass is probably too light.", "The remaining notes are on the crystal's structure and ground state.", "The gap depends on the magnetic order: on the k-points of the final runs in r²SCAN, an order with opposed spins at +7.4 meV per Eu has a gap about 0.3 eV wider than the given order's."]}, "run_times": {"this_property": ["r²SCAN single point with band energies, 5 runs (4 atoms, 600 k-points, spin-polarised): from 21 s (bands at 102 k-points) to 48 s (bands at 254 k-points) on 4 vCPUs (Intel Xeon), summing to 2.9 min.", "BoltzTraP2, band interpolation and Boltzmann transport (4 atoms, 8 bands, 600 irreducible k-points): 16 s on 4 vCPUs (AMD EPYC).", "Together these used 13 vCPU-minutes."]}}